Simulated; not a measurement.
{"formula": "Ba4GaSb", "space_group": "Pnma", "property": "Bader charges", "method": {"name": "r²SCAN, with Bader's analysis of the density", "program": "our DFT code", "known_error": "In our tests on over 100 crystals, our DFT code's and VASP's mean charges of an element differed by 0.01 e in the median, and by about 0.3 e at most, in perchlorates, where our DFT code's match a calculation with all the electrons."}, "notes": ["Sites are numbered by element in the order of the structure's list, and are given only where an element's atoms differ by 0.05 e or more.", "A Bader charge is not an oxidation state: in a salt it's usually smaller, and in an alloy it also counts how the atoms share the space.", "Our own script averages the atoms' charges, and gives any maximum of the density on a bond between two like atoms of a non-metal or metalloid to those atoms.", "Electrons between the atoms, as in an electride, count as an atom's unless the density has a maximum there.", "The values leave out spin–orbit coupling."], "caution": "The crystal's structure or ground state is in some doubt; see the notes after the results.", "values": {"mean_charges_e": {"Ba": 1.04, "Ga": -2.22, "Sb": -1.95}, "charges_of_unlike_sites_e": {"Ba1": 1.17, "Ba2": 0.92, "Ba3": 1.06, "Ba4": 1.02}, "mean_basin_volumes_Å3": {"Ba": 34.9, "Ga": 56.1, "Sb": 58.8}}, "structure": {"cell": {"a": 8.905, "b": 5.469, "c": 20.899}, "sites": [["Ba", "4c", 0.0184, 0.25, 0.2207], ["Ba", "4c", 0.0235, 0.25, 0.9385], ["Ba", "4c", 0.1309, 0.25, 0.4351], ["Ba", "4c", 0.1455, 0.25, 0.6513], ["Ga", "4c", 0.2377, 0.25, 0.0702], ["Sb", "4c", 0.2697, 0.25, 0.8102]], "relaxed_in": "r²SCAN", "starting_structure": "a guess, made by putting other elements into another crystal's structure, and relaxing or resizing it with learned potentials"}, "ground_state": {"method": "r²SCAN", "program": "our DFT code", "energy_above_hull_meV_per_atom": 0, "magnetic_order": "none"}, "notes_on_the_results": {"notes": ["The remaining notes are on the crystal's structure and ground state.", "The ground state's bands, in r²SCAN, touch or overlap only slightly, and that functional can close a real gap."]}, "run_times": {"this_property": ["Our DFT code, r²SCAN single point with Bader charges (24 atoms, 100 k-points): 69 s on 16 vCPUs (Intel Xeon)."]}}